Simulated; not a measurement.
{"series": "Au clusters on TiN(111), with a full layer of NH in the places of the next N", "what_changes": "the number of atoms", "about": "These values are gathered from the members' own records, and the series may have further members that aren't given here. A pair of members is compared in the methods that have both. The methods disagree on it if two put it in opposite orders, each by more than any stated margin, and it's otherwise too close to tell if one is within that margin. Signs are counted likewise. A percentage is null where the mean size is within the margin. Agreement between methods doesn't show that they're right.", "quantities": [{"quantity": "heaped less flat, for the whole cluster (positive if flat is lower), in eV", "methods_and_checks": ["Slab DFT in our DFT code, on the lowest flat and heaped clusters that a search with learned potentials and DFT found. Each semilocal method relaxed those, and any hybrid's or VASP's values are single points. A positive binding is a gain. One that breaks or much stretches a bond of the slab counts as reacted, and is used only where no other was found, or where most clusters react. A cluster is heaped if an atom sits on top of others, or stands over 1.2 Å above one and clearly further from the slab, so an upright one counts. Any other is called flat, and can be tilted, puckered or even three-dimensional. Either may be a saddle. This method missed our own marks against measurements. In r²SCAN+rVV10, dimers' binding on metals had a median error of 47% (0.09 eV; always guessing the measured median gives 34%), too strong in 6 of 14, with the right sign in 10 of 11 changes over 0.1 eV. Lone atoms' binding, nearly all on metals, had a median error of 26% (0.53 eV; always guessing the measured median gives 15%), too strong in 21 of 26, with the right sign in 48 of 62 changes over 0.1 eV. Whether the flat cluster of six is the lower gave the observed wetting in 50 of 59 pairs, and wrongly said 'wets' in 9 and 'does not wet' in 0, while guessing that metals alone are wetted gets 50. No nitride, silica or passivated face was among these. The search can miss a form's lowest cluster, and the slab, its mesh or a sheet's cell can be too small. A search of twice the effort from another seed, on 25 random pairs whose surface mostly stays intact, ended over 0.1 eV lower for 8 of 129 structures and as much higher for 1 (by at most 1.2 eV, or 11% of that one's binding against free atoms). It found 6 forms that the first hadn't, and missed 3. With a denser mesh (and a metal one layer thicker) or a wider sheet, the binding per atom of 12 clusters of four against free atoms moved by at most 0.09 eV (2%). Heaped less flat moved by at most 0.11 eV (10% of its mean size), but for one case whose new search missed the lowest heap, by 2.0 eV."], "members": [{"member": "2 atoms", "note": "Its own record lists doubts.", "r²SCAN+rVV10": -0.26, "RPBE": -0.1, "PBEsol": -0.44}, {"member": "3 atoms", "note": "Its own record lists doubts.", "r²SCAN+rVV10": 0.82, "RPBE": 1.07, "PBEsol": 0.56}, {"member": "4 atoms", "note": "Its own record lists doubts.", "r²SCAN+rVV10": -0.11, "PBEsol": -0.21}, {"member": "5 atoms", "note": "Its own record lists doubts.", "r²SCAN+rVV10": 0.81, "RPBE": 0.79, "PBEsol": 0.6}, {"member": "6 atoms", "note": "Its own record lists doubts.", "r²SCAN+rVV10": 0.1, "RPBE": 0.24, "PBEsol": -0.07}], "agreement": {"margin": 0.05, "all methods": {"on_each_member's_sign": {"agree": 4, "disagree": 1}, "on_each_pair's_order": {"agree": 9, "disagree": 0, "too_close_to_tell": 1}}, "PBEsol against r²SCAN+rVV10": {"on_each_member's_sign": {"agree": 4, "disagree": 1}, "on_each_pair's_order": {"agree": 9, "disagree": 0, "too_close_to_tell": 1}, "mean_difference": -0.184, "mean_absolute_difference_as_percent_of_the_mean_size": 43.8, "mean_absolute_difference_in_changes_between_members_as_percent_of_their_mean_size": 11.7}, "RPBE against r²SCAN+rVV10": {"on_each_member's_sign": {"agree": 4, "disagree": 0}, "on_each_pair's_order": {"agree": 5, "disagree": 0, "too_close_to_tell": 1}, "mean_difference": 0.133, "mean_absolute_difference_as_percent_of_the_mean_size": 28.6, "mean_absolute_difference_in_changes_between_members_as_percent_of_their_mean_size": 21.0}}}, {"quantity": "binding of the last atom, against a lone adatom, in eV", "methods_and_checks": ["Slab DFT in our DFT code, on the lowest flat and heaped clusters that a search with learned potentials and DFT found. Each semilocal method relaxed those, and any hybrid's or VASP's values are single points. A positive binding is a gain. One that breaks or much stretches a bond of the slab counts as reacted, and is used only where no other was found, or where most clusters react. A cluster is heaped if an atom sits on top of others, or stands over 1.2 Å above one and clearly further from the slab, so an upright one counts. Any other is called flat, and can be tilted, puckered or even three-dimensional. Either may be a saddle. This method missed our own marks against measurements. In r²SCAN+rVV10, dimers' binding on metals had a median error of 47% (0.09 eV; always guessing the measured median gives 34%), too strong in 6 of 14, with the right sign in 10 of 11 changes over 0.1 eV. Lone atoms' binding, nearly all on metals, had a median error of 26% (0.53 eV; always guessing the measured median gives 15%), too strong in 21 of 26, with the right sign in 48 of 62 changes over 0.1 eV. Whether the flat cluster of six is the lower gave the observed wetting in 50 of 59 pairs, and wrongly said 'wets' in 9 and 'does not wet' in 0, while guessing that metals alone are wetted gets 50. No nitride, silica or passivated face was among these. The search can miss a form's lowest cluster, and the slab, its mesh or a sheet's cell can be too small. A search of twice the effort from another seed, on 25 random pairs whose surface mostly stays intact, ended over 0.1 eV lower for 8 of 129 structures and as much higher for 1 (by at most 1.2 eV, or 11% of that one's binding against free atoms). It found 6 forms that the first hadn't, and missed 3. With a denser mesh (and a metal one layer thicker) or a wider sheet, the binding per atom of 12 clusters of four against free atoms moved by at most 0.09 eV (2%). Heaped less flat moved by at most 0.11 eV (10% of its mean size), but for one case whose new search missed the lowest heap, by 2.0 eV."], "members": [{"member": "2 atoms", "note": "Its own record lists doubts.", "r²SCAN+rVV10": 0.63, "RPBE": 0.39, "PBEsol": 0.67}, {"member": "3 atoms", "note": "Its own record lists doubts.", "r²SCAN+rVV10": 1.12, "RPBE": 1.08, "PBEsol": 0.89}, {"member": "4 atoms", "note": "Its own record lists doubts.", "r²SCAN+rVV10": 0.6, "RPBE": 0.24, "PBEsol": 0.71}, {"member": "5 atoms", "note": "Its own record lists doubts.", "r²SCAN+rVV10": 1.2, "RPBE": 0.87, "PBEsol": 0.9}, {"member": "6 atoms", "note": "Its own record lists doubts.", "r²SCAN+rVV10": 1.19, "RPBE": 1.05, "PBEsol": 1.14}], "agreement": {"margin": 0.05, "all methods": {"on_each_member's_sign": {"agree": 5, "disagree": 0}, "on_each_pair's_order": {"agree": 6, "disagree": 1, "too_close_to_tell": 3}}, "RPBE against r²SCAN+rVV10": {"on_each_member's_sign": {"agree": 5, "disagree": 0}, "on_each_pair's_order": {"agree": 6, "disagree": 1, "too_close_to_tell": 3}, "mean_difference": -0.222, "mean_absolute_difference_as_percent_of_the_mean_size": 23.4, "mean_absolute_difference_in_changes_between_members_as_percent_of_their_mean_size": 47.2}, "PBEsol against r²SCAN+rVV10": {"on_each_member's_sign": {"agree": 5, "disagree": 0}, "on_each_pair's_order": {"agree": 7, "disagree": 0, "too_close_to_tell": 3}, "mean_difference": -0.086, "mean_absolute_difference_as_percent_of_the_mean_size": 15.4, "mean_absolute_difference_in_changes_between_members_as_percent_of_their_mean_size": 61.9}}}, {"quantity": "energy per atom over the bulk metal, in eV", "methods_and_checks": ["Slab DFT in our DFT code, on the lowest flat and heaped clusters that a search with learned potentials and DFT found. Each semilocal method relaxed those, and any hybrid's or VASP's values are single points. A positive binding is a gain. One that breaks or much stretches a bond of the slab counts as reacted, and is used only where no other was found, or where most clusters react. A cluster is heaped if an atom sits on top of others, or stands over 1.2 Å above one and clearly further from the slab, so an upright one counts. Any other is called flat, and can be tilted, puckered or even three-dimensional. Either may be a saddle. This method missed our own marks against measurements. In r²SCAN+rVV10, dimers' binding on metals had a median error of 47% (0.09 eV; always guessing the measured median gives 34%), too strong in 6 of 14, with the right sign in 10 of 11 changes over 0.1 eV. Lone atoms' binding, nearly all on metals, had a median error of 26% (0.53 eV; always guessing the measured median gives 15%), too strong in 21 of 26, with the right sign in 48 of 62 changes over 0.1 eV. Whether the flat cluster of six is the lower gave the observed wetting in 50 of 59 pairs, and wrongly said 'wets' in 9 and 'does not wet' in 0, while guessing that metals alone are wetted gets 50. No nitride, silica or passivated face was among these. The search can miss a form's lowest cluster, and the slab, its mesh or a sheet's cell can be too small. A search of twice the effort from another seed, on 25 random pairs whose surface mostly stays intact, ended over 0.1 eV lower for 8 of 129 structures and as much higher for 1 (by at most 1.2 eV, or 11% of that one's binding against free atoms). It found 6 forms that the first hadn't, and missed 3. With a denser mesh (and a metal one layer thicker) or a wider sheet, the binding per atom of 12 clusters of four against free atoms moved by at most 0.09 eV (2%). Heaped less flat moved by at most 0.11 eV (10% of its mean size), but for one case whose new search missed the lowest heap, by 2.0 eV."], "members": [{"member": "2 atoms", "note": "Its own record lists doubts.", "r²SCAN+rVV10": 1.79, "RPBE": 1.13, "PBEsol": 1.67}, {"member": "3 atoms", "note": "Its own record lists doubts.", "r²SCAN+rVV10": 1.52, "RPBE": 0.83, "PBEsol": 1.49}, {"member": "4 atoms", "note": "Its own record lists doubts.", "r²SCAN+rVV10": 1.52, "RPBE": 0.89, "PBEsol": 1.44}, {"member": "5 atoms", "note": "Its own record lists doubts.", "r²SCAN+rVV10": 1.39, "RPBE": 0.81, "PBEsol": 1.37}, {"member": "6 atoms", "note": "Its own record lists doubts.", "r²SCAN+rVV10": 1.31, "RPBE": 0.72, "PBEsol": 1.29}], "agreement": {"margin": 0.04, "all methods": {"on_each_member's_sign": {"agree": 5, "disagree": 0}, "on_each_pair's_order": {"agree": 8, "disagree": 1, "too_close_to_tell": 1}}, "RPBE against r²SCAN+rVV10": {"on_each_member's_sign": {"agree": 5, "disagree": 0}, "on_each_pair's_order": {"agree": 8, "disagree": 0, "too_close_to_tell": 2}, "mean_difference": -0.63, "mean_absolute_difference_as_percent_of_the_mean_size": 41.8, "mean_absolute_difference_in_changes_between_members_as_percent_of_their_mean_size": 26.6}, "PBEsol against r²SCAN+rVV10": {"on_each_member's_sign": {"agree": 5, "disagree": 0}, "on_each_pair's_order": {"agree": 9, "disagree": 0, "too_close_to_tell": 1}, "mean_difference": -0.054, "mean_absolute_difference_as_percent_of_the_mean_size": 3.6, "mean_absolute_difference_in_changes_between_members_as_percent_of_their_mean_size": 23.9}}}]}